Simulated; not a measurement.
{"material": "P6₃/mmc WS₂(0001) on P-3m1 SnS₂(0001)", "family": "junctions of semiconductors and insulators", "design": {"substrate": "SnS2", "film": "WS2", "fit": 1}, "method": "One abrupt interface between two stoichiometric slabs in vacuum, at 0 K, with the film strained to the substrate. Indices are on the axes of each space group's standard setting. Each crystal was relaxed beforehand in r²SCAN+rVV10 in VASP. The learned potential PET-MAD ranked its faces and endings, and with D3 chose the arrangement, and but for magnetic metals and some other magnets set the film's thinning and inner displacements and each slab's far face, which DFT holds as they are. r²SCAN+rVV10 in our DFT code (PAW, 480 eV, dipole correction) relaxed up to 6 Å on each side of the interface, and the same atoms of each slab alone, for up to three pairs of endings. The values are those of the pair with the highest work of separation less the cost of its two cuts, which is the potential's less what the bare slabs gain in DFT. Band edges are those of the unstrained bulk crystals in HSE06, plus any spin–orbit shift from r²SCAN in VASP, lined up by the atoms' potentials in each slab's middle, and followed to the interface along any field there.", "check_against_measurements": {"summary": "The valence offsets were compared with published measurements on 103 pairs, whatever face was measured, and the conduction offsets on 40, many of them derived from measured gaps. They were 0.91 and 0.93 eV off (root mean square). Half of the valence offsets were within 0.38 eV, but 19 missed by over 1 eV, and the worst by 3.9 eV. Sorted afterwards, those with a face that is said to be made neutral by a partly filled plane, or with a warning of a field, did no better than predicting no change, and those with a gap of over 6 eV were about 1.2 eV off. The work and the dipole are unchecked. About a fifth of the library was added after this comparison: most of its magnets, ordered alloys and semimetals, every crystal of over 24 atoms, and those with Pr, Nd or a noble gas.", "properties": {"valence offset": {"bar": "missed, with a mean error in a change of 0.92 eV, against a bar of 0.35 and 1.76 for predicting no change", "least_change_taken_as_resolved": "0.95 eV"}, "conduction offset": {"bar": "missed, with a mean error in a change of 0.70 eV, against a bar of 0.35 and 1.42 for predicting no change", "least_change_taken_as_resolved": "0.95 eV"}}}, "warnings": ["Nothing tests how far the two crystals would react in time, or whether this interface could be grown. Other faces, endings or oxygen contents can give very different values."], "substrate": {"formula": "SnS2", "space_group": "P-3m1", "lattice_lengths_A": [3.664, 3.664, 5.928], "face": "(0001)", "cells_in_the_ending": 1, "outer_planes_before_relaxing": "S, Sn at 1.5 Å, S at 2.9 Å", "on_the_relaxed_bare_face": "each element's outermost atom lies at a depth of 0.0 Å for S and 1.5 Å for Sn", "hse06_gap_eV": 2.28, "r2scan_rvv10_gap_without_spin_orbit_coupling_eV": 1.69, "spin_orbit_coupling_included": true, "bare_ionisation_energy_eV": 7.31, "bare_electron_affinity_eV": 5.03}, "film": {"formula": "WS2", "space_group": "P6_3/mmc", "lattice_lengths_A": [3.167, 3.167, 12.419], "face": "(0001)", "cells_in_the_ending": 1, "outer_planes_before_relaxing": "S, W at 1.6 Å", "on_the_relaxed_bare_face": "each element's outermost atom lies at a depth of 0.0 Å for S and 1.6 Å for W", "note": "The lattice lengths are the unstrained crystal's, and the bare levels the strained film's.", "hse06_gap_eV": 1.5, "r2scan_rvv10_gap_without_spin_orbit_coupling_eV": 1.11, "spin_orbit_coupling_included": true, "bare_ionisation_energy_eV": 5.46, "bare_electron_affinity_eV": 3.96}, "fit": "4 cells of WS₂(0001) on 3 of SnS₂(0001), with [2-1-10] along [1-100], in 34.9 Å² and 84 atoms; the film is strained by +0.2% and +0.2% in the plane and +0.4% along its normal", "values": {"valence_offset_eV": 1.82, "conduction_offset_eV": 1.04, "work_of_separation_J_per_m2": 0.27, "shortest_distance_across_A": 3.41, "interface_dipole_eV": -0.03, "alignment": "staggered (type II), with the lower conduction edge in SnS₂ and the higher valence edge in WS₂"}, "standard_errors": {}, "definitions": {"valence_offset_eV": "The film's valence edge less the substrate's.", "conduction_offset_eV": "The film's conduction edge less the substrate's.", "work_of_separation_J_per_m2": "The energy to part the interface into two relaxed slabs, with the film still strained.", "shortest_distance_across_A": "The shortest distance between an atom of the substrate and one of the film.", "interface_dipole_eV": "How far joining raises the film's levels against the substrate's, from where a common vacuum level puts them."}, "search": ["the learned potential PET-MAD, with D3's dispersion, relaxed 32 placings, and has a work of separation of 0.33 J/m² for this one", "SnS₂ ends, before relaxing and in one cell of its face, in S, Sn at 1.5 Å, S at 2.9 Å", "WS₂ ends, before relaxing and in one cell of its face, in S, W at 1.6 Å"], "other_endings": [], "bonding": "shortest distance across 3.41 Å (S–S, the film's atom first); contacts within 1.17 times their covalent radii and 0.7 Å of both atoms' shortest: none", "structure": {"cell_A": [[0.0, 6.346, 0.0], [-5.496, -3.173, 0.0], [0.0, 0.0, 60.48]], "symbols": "S Sn S S Sn S S Sn S S Sn S S Sn S S Sn S S Sn S S Sn S S Sn S S Sn S S Sn S S Sn S S W S S W S S W S S W S S W S S W S S W S S W S S W S S W S S W S S W S S W S S W S S W S S W S", "substrate_atoms": 36, "positions_from_the_learned_potential_A": [[-1.83, 1.06, 7.41], [-3.66, 0.0, 8.88], [-3.66, 2.12, 10.34], [-1.83, 1.06, 13.34], [-3.66, 0.0, 14.8], [-3.66, 2.12, 16.27], [-1.83, 1.06, 19.27], [-3.66, 0.0, 20.73], [-3.66, 2.12, 22.19], [-1.84, 1.09, 25.18], [-3.67, 0.03, 26.64], [-3.68, 2.14, 28.11], [-3.66, -2.11, 7.41], [-5.49, -3.17, 8.88], [-0.0, 2.12, 10.34], [-3.66, -2.12, 13.34], [0.0, 0.0, 14.8], [0.0, 2.12, 16.27], [-3.66, -2.12, 19.27], [0.0, 0.0, 20.73], [0.0, 2.12, 22.19], [-3.67, -2.09, 25.18], [-0.01, 0.03, 26.64], [-0.01, 2.14, 28.11], [-5.49, 1.06, 7.41], [-1.83, 3.18, 8.88], [-1.83, -1.05, 10.34], [0.0, 4.23, 13.34], [-1.83, 3.17, 14.8], [-1.83, 5.29, 16.27], [0.0, 4.23, 19.27], [-1.83, 3.17, 20.73], [-1.83, 5.29, 22.19], [-0.01, 4.26, 25.19], [-1.84, 3.2, 26.64], [-1.84, -1.01, 28.1], [-1.0, -0.25, 53.07], [-1.91, 1.33, 51.51], [-1.0, -0.25, 49.95], [-1.92, 1.33, 46.89], [-1.0, -0.25, 45.33], [-1.92, 1.33, 43.77], [-1.0, -0.25, 40.66], [-1.92, 1.33, 39.1], [-1.0, -0.25, 37.54], [-1.91, 1.32, 34.48], [-1.0, -0.27, 32.92], [-1.91, 1.32, 31.36], [-1.0, 2.92, 53.07], [-1.91, 4.51, 51.51], [-1.0, 2.92, 49.95], [-1.92, 4.51, 46.89], [-1.0, 2.92, 45.33], [-1.92, 4.51, 43.77], [-1.0, 2.92, 40.66], [-1.92, 4.51, 39.1], [-1.0, 2.92, 37.54], [-1.91, 4.49, 34.49], [-0.99, 2.9, 32.92], [-1.91, 4.48, 31.37], [-3.75, -1.84, 53.07], [-4.66, -0.25, 51.51], [-3.75, -1.84, 49.95], [-4.66, -0.25, 46.89], [-3.75, -1.84, 45.33], [-4.66, -0.25, 43.77], [-3.75, -1.84, 40.66], [-4.66, -0.25, 39.1], [-3.75, -1.84, 37.54], [-4.66, -0.27, 34.48], [-3.74, -1.85, 32.92], [-4.65, -0.26, 31.36], [-3.75, 1.34, 53.07], [-4.66, 2.92, 51.51], [-3.75, 1.34, 49.95], [-4.66, 2.92, 46.89], [-3.75, 1.33, 45.33], [-4.66, 2.92, 43.77], [-3.75, 1.33, 40.66], [-4.66, 2.92, 39.1], [-3.75, 1.33, 37.54], [-4.66, 2.91, 34.48], [-3.74, 1.32, 32.92], [-4.67, 2.91, 31.36]], "relaxed_positions_A": [[-1.83, 1.06, 7.41], [-3.66, 0.0, 8.88], [-3.66, 2.12, 10.34], [-1.83, 1.06, 13.34], [-3.66, 0.0, 14.8], [-3.66, 2.12, 16.27], [-1.83, 1.06, 19.27], [-3.66, 0.0, 20.73], [-3.66, 2.12, 22.19], [-1.84, 1.09, 25.16], [-3.67, 0.03, 26.63], [-3.67, 2.14, 28.09], [-3.66, -2.11, 7.41], [-5.49, -3.17, 8.88], [-0.0, 2.12, 10.34], [-3.66, -2.12, 13.34], [0.0, 0.0, 14.8], [0.0, 2.12, 16.27], [-3.66, -2.12, 19.27], [0.0, 0.0, 20.73], [0.0, 2.12, 22.19], [-3.67, -2.09, 25.17], [-0.01, 0.03, 26.63], [-0.01, 2.14, 28.09], [-5.49, 1.06, 7.41], [-1.83, 3.18, 8.88], [-1.83, -1.05, 10.34], [0.0, 4.23, 13.34], [-1.83, 3.17, 14.8], [-1.83, 5.29, 16.27], [0.0, 4.23, 19.27], [-1.83, 3.17, 20.73], [-1.83, 5.29, 22.19], [-0.01, 4.26, 25.17], [-1.84, 3.2, 26.63], [-1.84, -1.02, 28.09], [-1.0, -0.26, 53.14], [-1.91, 1.32, 51.58], [-1.0, -0.26, 50.01], [-1.91, 1.32, 46.96], [-1.0, -0.26, 45.4], [-1.91, 1.32, 43.84], [-1.0, -0.26, 40.73], [-1.91, 1.32, 39.17], [-1.0, -0.26, 37.61], [-1.91, 1.32, 34.51], [-1.0, -0.27, 32.95], [-1.91, 1.32, 31.38], [-1.0, 2.91, 53.14], [-1.91, 4.5, 51.58], [-1.0, 2.91, 50.01], [-1.91, 4.5, 46.96], [-1.0, 2.91, 45.4], [-1.91, 4.5, 43.84], [-1.0, 2.91, 40.73], [-1.91, 4.5, 39.17], [-1.0, 2.91, 37.61], [-1.91, 4.49, 34.51], [-0.99, 2.9, 32.95], [-1.91, 4.48, 31.39], [-3.74, -1.85, 53.14], [-4.66, -0.26, 51.58], [-3.74, -1.85, 50.01], [-4.66, -0.26, 46.96], [-3.75, -1.85, 45.4], [-4.66, -0.26, 43.84], [-3.75, -1.85, 40.73], [-4.66, -0.26, 39.17], [-3.75, -1.85, 37.61], [-4.66, -0.26, 34.51], [-3.75, -1.85, 32.95], [-4.66, -0.26, 31.39], [-3.74, 1.33, 53.14], [-4.66, 2.91, 51.58], [-3.74, 1.33, 50.01], [-4.66, 2.91, 46.96], [-3.75, 1.33, 45.4], [-4.66, 2.91, 43.84], [-3.75, 1.32, 40.73], [-4.66, 2.91, 39.17], [-3.75, 1.33, 37.61], [-4.66, 2.91, 34.51], [-3.75, 1.32, 32.95], [-4.67, 2.91, 31.39]], "largest_force_eV_per_A": 0.019}, "run_times": ["structure search with the learned potential PET-MAD and D3 (84 atoms): 156 s on 16 vCPUs (AMD EPYC).", "r²SCAN+rVV10 potentials and edges of a bulk crystal in our DFT code, 2 runs (3 to 6 atoms): 4 to 7 s each on 16 vCPUs (AMD EPYC).", "HSE06 band edges of a bulk crystal in our DFT code, 2 runs (3 to 6 atoms): 7 to 10 s each on 16 vCPUs (AMD EPYC, Intel Xeon).", "r²SCAN+rVV10 relaxation of a slab in our DFT code, 3 runs (36 to 84 atoms): 23 to 221 s each on 16 vCPUs (AMD EPYC).", "r²SCAN+rVV10 single point of a slab in our DFT code, 3 runs (36 to 84 atoms): 14 to 62 s each on 16 vCPUs (AMD EPYC)."]}